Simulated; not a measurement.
{"material": "F-43m VFeSb(110) on I4mm BaSrTi₂O₆(100) [perovskite (110)]", "family": "junctions of semiconductors and insulators", "design": {"substrate": "BaSrTi2O6", "film": "VFeSb", "fit": 1}, "method": "One abrupt interface between two stoichiometric slabs in vacuum, at 0 K, with the film strained to the substrate. Indices are on the axes of each space group's standard setting. Each crystal was relaxed beforehand in r²SCAN+rVV10 in VASP. The learned potential PET-MAD ranked its faces and endings, and with D3 chose the arrangement, and but for magnetic metals and some other magnets set the film's thinning and inner displacements and each slab's far face, which DFT holds as they are. r²SCAN+rVV10 in our DFT code (PAW, 480 eV, dipole correction) relaxed up to 6 Å on each side of the interface, and the same atoms of each slab alone, for up to three pairs of endings. The values are those of the pair with the highest work of separation less the cost of its two cuts, which is the potential's less what the bare slabs gain in DFT. Band edges are those of the unstrained bulk crystals in HSE06, plus any spin–orbit shift from r²SCAN in VASP, lined up by the atoms' potentials in each slab's middle, and followed to the interface along any field there.", "check_against_measurements": {"summary": "The valence offsets were compared with published measurements on 103 pairs, whatever face was measured, and the conduction offsets on 40, many of them derived from measured gaps. They were 0.91 and 0.93 eV off (root mean square). Half of the valence offsets were within 0.38 eV, but 19 missed by over 1 eV, and the worst by 3.9 eV. Sorted afterwards, those with a face that is said to be made neutral by a partly filled plane, or with a warning of a field, did no better than predicting no change, and those with a gap of over 6 eV were about 1.2 eV off. The work and the dipole are unchecked. About a fifth of the library was added after this comparison: most of its magnets, ordered alloys and semimetals, every crystal of over 24 atoms, and those with Pr, Nd or a noble gas.", "properties": {"valence offset": {"bar": "missed, with a mean error in a change of 0.92 eV, against a bar of 0.35 and 1.76 for predicting no change", "least_change_taken_as_resolved": "0.95 eV"}, "conduction offset": {"bar": "missed, with a mean error in a change of 0.70 eV, against a bar of 0.35 and 1.42 for predicting no change", "least_change_taken_as_resolved": "0.95 eV"}}}, "known_limit": "Our DFT code often warns that a k-mesh, which is shifted off Γ, lacks the crystal's symmetry. For 107 bulk crystals with that warning, the HSE06 gaps were within 0.1 eV of VASP's. Its effect on the slabs is untested.", "warnings": ["BaSrTi₂O₆ is a small ordered cell, which stands for a crystal whose mixed atoms are usually disordered. Its gap and band edges may differ from a random one's by a few tenths of an eV.", "Nothing tests how far the two crystals would react in time, or whether this interface could be grown. Other faces, endings or oxygen contents can give very different values."], "caution": "Some of these results are doubtful; see the notes after them.", "substrate": {"formula": "BaSrTi2O6", "space_group": "I4mm", "lattice_lengths_A": [5.577, 5.577, 7.928], "face": "(100)", "cells_in_the_ending": 1, "outer_planes_before_relaxing": "O₂, BaSrTi₂O₂ at 1.4 Å, O₄ at 2.8 Å (the cut goes through a plane of O₄, and leaves it partly filled, with O₂)", "on_the_relaxed_bare_face": "each element's outermost atom lies at a depth of 0.0 Å for O, 0.9 Å for Ba, 1.1 Å for Sr and 1.2 Å for Ti", "hse06_gap_eV": 3.31, "r2scan_rvv10_gap_without_spin_orbit_coupling_eV": 2.23, "spin_orbit_coupling_included": true, "bare_ionisation_energy_eV": 7.02, "bare_electron_affinity_eV": 3.72}, "film": {"formula": "VFeSb", "space_group": "F-43m", "lattice_lengths_A": [5.738, 5.738, 5.738], "face": "(110)", "cells_in_the_ending": 1, "outer_planes_before_relaxing": "VFeSb, VFeSb at 2.0 Å", "on_the_relaxed_bare_face": "each element's outermost atom lies at a depth of 0.0 Å for Sb, 0.5 Å for Fe and 0.5 Å for V", "note": "The lattice lengths are the unstrained crystal's, and the bare levels the strained film's.", "hse06_gap_eV": 1.44, "r2scan_rvv10_gap_without_spin_orbit_coupling_eV": 0.6, "spin_orbit_coupling_included": true, "bare_ionisation_energy_eV": 4.98, "bare_electron_affinity_eV": 3.53}, "fit": "2 cells of VFeSb(110) on 1 of BaSrTi₂O₆(100), with [001] along [010], in 44.2 Å² and 136 atoms; the film is strained by −2.3% and −2.8% in the plane and +3.0% along its normal", "values": {"valence_offset_eV": 2.78, "conduction_offset_eV": 0.92, "work_of_separation_J_per_m2": 1.97, "shortest_distance_across_A": 1.82, "interface_dipole_eV": 0.73, "alignment": "staggered (type II), with the lower conduction edge in BaSrTi₂O₆ and the higher valence edge in VFeSb"}, "standard_errors": {"valence_offset_eV": 0.2, "conduction_offset_eV": 0.2, "interface_dipole_eV": 0.2}, "definitions": {"valence_offset_eV": "The film's valence edge less the substrate's.", "conduction_offset_eV": "The film's conduction edge less the substrate's.", "work_of_separation_J_per_m2": "The energy to part the interface into two relaxed slabs, with the film still strained.", "shortest_distance_across_A": "The shortest distance between an atom of the substrate and one of the film.", "interface_dipole_eV": "How far joining raises the film's levels against the substrate's, from where a common vacuum level puts them.", "standard_errors": "Rough allowances for tied endings, a field in a slab, charge in r²SCAN's bands or a semimetal's gap on the k-mesh. They aren't statistical, and leave out the method's own error."}, "search": ["the learned potential PET-MAD, with D3's dispersion, relaxed 32 placings, and has a work of separation of 2.02 J/m² for this one", "BaSrTi₂O₆ ends, before relaxing and in one cell of its face, in O₂, BaSrTi₂O₂ at 1.4 Å, O₄ at 2.8 Å (the cut goes through a plane of O₄, and leaves it partly filled, with O₂)", "VFeSb ends, before relaxing and in one cell of its face, in VFeSb, VFeSb at 2.0 Å", "BaSrTi₂O₆'s indices are on its ordered cell's axes, and its (100) is the (110) face of its parent perovskite"], "other_endings": [], "bonding": "shortest distance across 1.82 Å (V–O, the film's atom first); contacts within 1.17 times their covalent radii and 0.7 Å of both atoms' shortest: V–O 4.5 per nm² at 1.82 Å, Sb–Ti 4.5 per nm² at 3.11–3.12 Å, Fe–Ba 2.3 per nm² at 3.13 Å, Fe–Sr 2.3 per nm² at 3.28 Å, Sb–Ba 4.5 per nm² at 3.64–3.70 Å, Sb–Sr 4.5 per nm² at 3.72–3.79 Å", "structure": {"cell_A": [[5.577, 0.0, 0.0], [0.0, 7.928, 0.0], [0.0, 0.0, 56.0]], "symbols": "O O Ba Sr Ti Ti O O O O O O Ba Sr Ti Ti O O O O O O Ba Sr Ti Ti O O O O O O Ba Sr Ti Ti O O O O O O Ba Sr Ti Ti O O O O O O Ba Sr Ti Ti O O O O O O Ba Sr Ti Ti O O O O V Fe Sb V Fe Sb V Fe Sb V Fe Sb V Fe Sb V Fe Sb V Fe Sb V Fe Sb V Fe Sb V Fe Sb V Fe Sb V Fe Sb V Fe Sb V Fe Sb V Fe Sb V Fe Sb V Fe Sb V Fe Sb V Fe Sb V Fe Sb V Fe Sb V Fe Sb", "substrate_atoms": 70, "positions_from_the_learned_potential_A": [[1.21, 2.05, 7.04], [4.34, 5.78, 7.04], [5.57, 7.88, 7.96], [5.55, 3.92, 8.21], [3.04, 5.9, 8.21], [2.51, 1.96, 8.2], [2.77, 7.87, 8.08], [2.8, 3.89, 8.2], [4.06, 5.95, 9.69], [1.21, 5.86, 9.39], [1.5, 1.87, 9.69], [4.34, 1.91, 9.41], [2.77, 3.93, 10.96], [2.8, 7.92, 10.95], [5.52, 1.98, 10.92], [0.05, 5.98, 10.92], [5.57, 3.87, 10.92], [0.02, 7.84, 10.93], [1.4, 1.91, 12.32], [4.18, 1.91, 12.32], [4.19, 5.87, 12.33], [1.39, 5.87, 12.33], [0.0, 7.89, 13.72], [0.0, 3.95, 13.72], [2.79, 5.95, 13.72], [2.79, 1.98, 13.72], [2.79, 7.84, 13.72], [2.79, 3.88, 13.72], [4.19, 5.87, 15.11], [1.39, 5.87, 15.11], [1.4, 1.91, 15.12], [4.18, 1.91, 15.12], [2.79, 3.93, 16.51], [2.79, 7.92, 16.51], [0.0, 1.98, 16.51], [0.0, 5.95, 16.51], [0.0, 3.88, 16.51], [0.0, 7.84, 16.51], [1.4, 1.91, 17.9], [4.18, 1.91, 17.9], [4.19, 5.87, 17.91], [1.39, 5.87, 17.91], [0.0, 7.89, 19.3], [0.0, 3.95, 19.3], [2.79, 5.95, 19.3], [2.79, 1.98, 19.3], [2.79, 7.84, 19.3], [2.79, 3.88, 19.3], [4.18, 5.89, 20.76], [1.39, 5.88, 20.7], [1.4, 1.91, 20.71], [4.18, 1.9, 20.76], [2.81, 3.93, 22.06], [2.79, 7.91, 22.06], [5.57, 1.96, 22.08], [5.57, 5.94, 22.08], [0.03, 3.88, 22.11], [0.01, 7.85, 22.14], [1.52, 1.89, 23.42], [4.33, 1.93, 23.63], [4.34, 5.83, 23.64], [1.51, 5.9, 23.42], [0.03, 7.89, 24.98], [0.02, 3.93, 24.9], [2.74, 5.97, 24.77], [2.74, 2.03, 24.78], [2.88, 7.83, 24.84], [2.93, 3.87, 24.86], [1.34, 5.77, 26.06], [1.32, 2.01, 26.07], [1.42, 5.87, 48.52], [0.12, 7.85, 48.53], [4.15, 5.87, 48.96], [4.33, 7.85, 46.78], [2.95, 5.87, 46.68], [1.53, 7.85, 46.55], [1.54, 5.87, 44.52], [0.19, 7.85, 44.5], [4.31, 5.87, 44.61], [4.36, 7.85, 42.48], [3.02, 5.87, 42.48], [1.56, 7.85, 42.48], [1.57, 5.87, 40.39], [0.23, 7.85, 40.39], [4.35, 5.87, 40.39], [4.36, 7.85, 38.3], [3.02, 5.87, 38.3], [1.56, 7.85, 38.3], [1.57, 5.87, 36.21], [0.23, 7.85, 36.21], [4.35, 5.87, 36.21], [4.36, 7.85, 34.12], [3.02, 5.87, 34.12], [1.56, 7.85, 34.12], [1.54, 5.87, 32.04], [0.19, 7.85, 32.09], [4.31, 5.87, 32.02], [4.27, 7.85, 29.91], [2.92, 5.87, 29.99], [1.5, 7.85, 29.99], [1.19, 5.85, 27.86], [5.57, 7.85, 28.11], [4.04, 5.87, 27.73], [1.42, 1.91, 48.52], [0.12, 3.88, 48.53], [4.15, 1.9, 48.96], [4.33, 3.89, 46.78], [2.95, 1.9, 46.68], [1.53, 3.89, 46.55], [1.54, 1.9, 44.52], [0.19, 3.88, 44.5], [4.31, 1.9, 44.61], [4.36, 3.89, 42.48], [3.02, 1.9, 42.48], [1.56, 3.88, 42.48], [1.57, 1.9, 40.39], [0.23, 3.89, 40.39], [4.35, 1.9, 40.39], [4.36, 3.89, 38.3], [3.02, 1.9, 38.3], [1.56, 3.88, 38.3], [1.57, 1.9, 36.21], [0.23, 3.89, 36.21], [4.35, 1.9, 36.21], [4.36, 3.89, 34.12], [3.02, 1.9, 34.12], [1.56, 3.88, 34.12], [1.54, 1.9, 32.04], [0.19, 3.88, 32.09], [4.31, 1.9, 32.02], [4.26, 3.89, 29.91], [2.92, 1.9, 29.99], [1.49, 3.89, 30.0], [1.18, 1.93, 27.86], [5.55, 3.88, 28.12], [4.03, 1.89, 27.73]], "relaxed_positions_A": [[1.21, 2.05, 7.04], [4.34, 5.78, 7.04], [5.57, 7.88, 7.96], [5.55, 3.92, 8.21], [3.04, 5.9, 8.21], [2.51, 1.96, 8.2], [2.77, 7.87, 8.08], [2.8, 3.89, 8.2], [4.06, 5.95, 9.69], [1.21, 5.86, 9.39], [1.5, 1.87, 9.69], [4.34, 1.91, 9.41], [2.77, 3.93, 10.96], [2.8, 7.92, 10.95], [5.52, 1.98, 10.92], [0.05, 5.98, 10.92], [5.57, 3.87, 10.92], [0.02, 7.84, 10.93], [1.4, 1.91, 12.32], [4.18, 1.91, 12.32], [4.19, 5.87, 12.33], [1.39, 5.87, 12.33], [0.0, 7.89, 13.72], [0.0, 3.95, 13.72], [2.79, 5.95, 13.72], [2.79, 1.98, 13.72], [2.79, 7.84, 13.72], [2.79, 3.88, 13.72], [4.19, 5.87, 15.11], [1.39, 5.87, 15.11], [1.4, 1.91, 15.12], [4.18, 1.91, 15.12], [2.79, 3.93, 16.51], [2.79, 7.92, 16.51], [0.0, 1.98, 16.51], [0.0, 5.95, 16.51], [0.0, 3.88, 16.51], [0.0, 7.84, 16.51], [1.4, 1.91, 17.9], [4.18, 1.91, 17.9], [4.19, 5.87, 17.91], [1.39, 5.87, 17.91], [0.0, 7.89, 19.3], [0.0, 3.95, 19.3], [2.79, 5.95, 19.3], [2.79, 1.98, 19.3], [2.79, 7.84, 19.3], [2.79, 3.88, 19.3], [4.17, 5.89, 20.74], [1.38, 5.87, 20.68], [1.39, 1.91, 20.69], [4.17, 1.9, 20.75], [2.8, 3.93, 22.07], [2.78, 7.92, 22.08], [5.57, 1.98, 22.08], [5.57, 5.96, 22.08], [0.02, 3.87, 22.09], [0.0, 7.84, 22.12], [1.49, 1.88, 23.42], [4.31, 1.92, 23.61], [4.31, 5.84, 23.62], [1.48, 5.88, 23.41], [0.01, 7.89, 24.94], [0.0, 3.94, 24.81], [2.73, 5.97, 24.81], [2.73, 2.04, 24.83], [2.83, 7.82, 24.83], [2.9, 3.87, 24.84], [1.28, 5.76, 26.06], [1.27, 2.04, 26.08], [1.41, 5.86, 48.48], [0.11, 7.84, 48.49], [4.15, 5.86, 48.92], [4.33, 7.84, 46.74], [2.94, 5.86, 46.64], [1.53, 7.84, 46.51], [1.53, 5.86, 44.48], [0.18, 7.84, 44.46], [4.3, 5.86, 44.57], [4.36, 7.84, 42.44], [3.01, 5.86, 42.44], [1.55, 7.84, 42.44], [1.57, 5.86, 40.35], [0.23, 7.84, 40.35], [4.34, 5.86, 40.35], [4.36, 7.84, 38.26], [3.01, 5.86, 38.26], [1.55, 7.84, 38.26], [1.57, 5.86, 36.17], [0.23, 7.84, 36.17], [4.34, 5.86, 36.17], [4.36, 7.84, 34.08], [3.01, 5.86, 34.08], [1.55, 7.84, 34.08], [1.56, 5.86, 32.01], [0.21, 7.84, 32.03], [4.33, 5.86, 31.97], [4.36, 7.84, 29.85], [2.97, 5.86, 29.89], [1.57, 7.84, 29.97], [1.24, 5.83, 27.88], [5.61, 7.84, 28.07], [4.07, 5.85, 27.62], [1.41, 1.9, 48.48], [0.11, 3.88, 48.49], [4.15, 1.89, 48.92], [4.33, 3.88, 46.74], [2.94, 1.9, 46.64], [1.53, 3.88, 46.51], [1.53, 1.9, 44.48], [0.18, 3.88, 44.46], [4.3, 1.89, 44.57], [4.36, 3.88, 42.44], [3.01, 1.9, 42.44], [1.55, 3.88, 42.44], [1.57, 1.9, 40.35], [0.23, 3.88, 40.35], [4.34, 1.89, 40.35], [4.36, 3.88, 38.26], [3.01, 1.9, 38.26], [1.55, 3.88, 38.26], [1.57, 1.9, 36.17], [0.23, 3.88, 36.17], [4.34, 1.89, 36.17], [4.36, 3.88, 34.08], [3.01, 1.9, 34.08], [1.55, 3.88, 34.08], [1.56, 1.89, 32.01], [0.21, 3.88, 32.04], [4.33, 1.89, 31.97], [4.36, 3.88, 29.86], [2.97, 1.89, 29.89], [1.57, 3.88, 29.99], [1.24, 1.92, 27.89], [5.62, 3.87, 28.09], [4.07, 1.9, 27.63]], "largest_force_eV_per_A": 0.061}, "notes_on_the_results": {"warnings": ["The slab of BaSrTi₂O₆ carries a field, by which its levels are put 0.14 eV lower at the interface than in its middle. The values are less sure for that.", "BaSrTi₂O₆'s bare levels, and so the dipole, are those of its partly filled plane, and may be far from a real surface's. So may the line-up, where the crystals hardly bond.", "Alone, the slab of VFeSb has states deep in its gap, as a face that isn't fully reconstructed does. Its bare levels, the dipole and the work may therefore be far from a real surface's, and so may the line-up where the crystals hardly bond.", "In r²SCAN's narrower gaps the two crystals' bands overlap, so charge that passes between them may make the offsets too small.", "The joined cell has rearranged, moving an atom of O in BaSrTi₂O₆ by 2.9 Å, and another search could end elsewhere."]}, "run_times": ["structure search with the learned potential PET-MAD and D3 (136 atoms): 329 s on 16 vCPUs (AMD EPYC).", "r²SCAN+rVV10 potentials and edges of a bulk crystal in our DFT code, 2 runs (3 to 10 atoms): 7 to 10 s each on 16 vCPUs (AMD EPYC, Intel Xeon).", "HSE06 band edges of a bulk crystal in our DFT code, 2 runs (3 to 10 atoms): 11 to 13 s each on 16 vCPUs (AMD EPYC).", "r²SCAN+rVV10 relaxation of a slab in our DFT code, 3 runs (66 to 136 atoms): 65 to 298 s each on 16 vCPUs (AMD EPYC, Intel Xeon).", "r²SCAN+rVV10 single point of a slab in our DFT code, 3 runs (66 to 136 atoms): 38 to 265 s each on 16 vCPUs (AMD EPYC, Intel Xeon)."]}